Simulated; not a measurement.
{"formula": "CaCm2H8", "space_group": "Immm", "property": "altermagnetism and spin splitting", "method": {"name": "r²SCAN", "program": "dft", "known_error": "Its classing of a given order agreed with a second analysis for all 137 antiferromagnets in our tests, so it is as sure as the calculated order and structure."}, "notes": ["The values leave out spin–orbit coupling.", "The remaining notes are on the crystal's structure and ground state.", "Nearly all the compounds of Cm from which the hull is built are copies of like elements' compounds, so a missing competing phase is likelier than usual.", "r²SCAN can choose the wrong magnetic order, or give one to a crystal that really has none."], "structure": {"cell": {"a": 3.798, "b": 5.228, "c": 11.352}, "sites": [["Ca", "2a", 0, 0, 0], ["Cm", "4i", 0, 0, 0.323], ["H", "4h", 0, 0.2221, 0.5], ["H", "4j", 0.5, 0, 0.1826], ["H", "8l", 0, 0.2697, 0.154]], "relaxed_in": "r²SCAN", "starting_structure": "a guess, made by putting other elements into another crystal's structure, with its cell estimated from like compounds, by learned potentials and a fit to DFT's volumes"}, "values": {"is_altermagnet": false, "largest_spin_moment_within_a_sphere_μB": 6.28}, "ground_state": {"method": "r²SCAN", "program": "dft", "energy_above_hull_meV_per_atom": 7, "magnetic_order": "antiferromagnetic"}, "notes_on_the_results": {"notes": ["In the calculated order, spins are parallel out to 3.80 Å, and opposed in all of the Cm–Cm pairs at 4.02 Å and in none at 5.23 Å. The real crystal's pattern can be another.", "It isn't an altermagnet, since a translation takes one spin's atoms to the other's, which makes the two spins' bands the same at every k-point. None of the orders that were searched is one.", "The remaining notes are on the crystal's structure and ground state.", "At its size, the gap in r²SCAN is typically 20 to 40% too narrow, by our tests, and can be under half the real one."]}}